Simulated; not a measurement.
{"formula": "Sc11Mg9Pd4", "space_group": "Cmmm", "property": "magnetic ground state among collinear orders", "method": {"name": "r²SCAN", "program": "dft", "known_error": "On metals with no moment on V to Ni or in an f shell in our tests, it told rightly whether a magnet has a net moment or is an antiferromagnet in 4 of 7, gave moments to 7 of 18 that have no magnetic order, and made weak magnets' moments several times too large. Its competing phases and elements may have used any of our builds. Put on one zero, their energies agreed within 0.13 meV per atom in nine of ten, but about one magnetic run in fifty ended in another state."}, "notes": ["The moments are spins alone, and a site's is that within a sphere whose radius is about 0.4 of its atom's shortest bond.", "A label such as Sc1 counts that element's sites, in the structure's order.", "r²SCAN can give a metal moments that are too large, or that the real one lacks, and can choose the wrong order."], "caution": "Some of these results are doubtful; see the notes after them.", "structure": {"cell": {"a": 14.187, "b": 21.42, "c": 3.404}, "sites": [["Sc", "2a", 0, 0, 0], ["Sc", "4g", 0.3078, 0, 0], ["Sc", "4i", 0, 0.1538, 0], ["Sc", "4i", 0, 0.3702, 0], ["Sc", "8p", 0.246, 0.1701, 0], ["Mg", "2c", 0.5, 0, 0.5], ["Mg", "8q", 0.1069, 0.2587, 0.5], ["Mg", "8q", 0.1454, 0.0722, 0.5], ["Pd", "8q", 0.1491, 0.3992, 0.5]], "relaxed_in": "r²SCAN", "starting_structure": "a guess, made by putting other elements into another crystal's structure, and relaxing or resizing it with learned potentials"}, "values": {"magnetic_order": "antiferromagnetic", "kind_of_order_is_decided_in_this_method": false, "net_moment_μB_per_formula_unit": 0.0, "site_moments_μB": {"Sc1": [0.37, -0.37], "Sc3": [0.15, -0.15]}, "list_of_orders": [{"order": "the ground state's order (spins opposed in none of the Sc1–Sc1 pairs at 3.40 Å and half of the Sc3–Sc3 pairs at 8.20 Å)", "energy_meV_per_magnetic_atom": -2.6}, {"order": "parallel spins (0.4 μB on only 1/3 of the Sc)", "energy_meV_per_magnetic_atom": 0}, {"order": "spins opposed in none of the Sc1–Sc1 pairs at 3.40 Å and all of the Sc3–Sc3 pairs at 8.20 Å", "energy_meV_per_magnetic_atom": 4.7}]}, "ground_state": {"method": "r²SCAN", "program": "dft", "energy_above_hull_meV_per_atom": 2}, "notes_on_the_results": {"notes": ["By their coarse meshes of k-points, the list's energies can be several meV off.", "The magnetic order is undecided, since the lowest states are too close to rank with confidence. One of them has a net moment of 1.3 μB per formula unit, and the values are for another. Spins are parallel out to 10.21 Å, and opposed in half of the Sc1–Sc1 pairs at 12.85 Å and in half at 13.29 Å. That leaves out the Sc atoms with smaller moments. The spins form alternating (110) layers, 11.8 Å apart.", "This is the lowest state found from nine collinear starts. The list's distances and energies, per magnetic atom, are from rougher runs with fewer k-points, on the structure relaxed from parallel spins. With the full k-points, and relaxed only where that promised a gain, this state lies 1.5 meV per magnetic atom below parallel spins. Relaxing this order promised next to no gain, so its structure is the one to which the parallel start relaxed. The list leaves out further states, from +22 up. The atoms that count as magnetic here are 1/11 of the Sc."]}}